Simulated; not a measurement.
{"formula": "Rb2ReH9", "space_group": "P-62m", "property": "effective masses", "method": {"name": "r²SCAN without spin–orbit coupling or phonons, as the bare bands' conductivity masses, averaged over each edge's carriers at 300 K", "program": "The DFT code and BoltzTraP2 26.3.1", "known_error": "We have no test on bands as narrow as its holes', whose masses depend strongly on the functional, and whose real carriers often hop as small polarons, while in our tests the electrons' masses of 12 semiconductors were 8% off HSE06's."}, "notes": ["A carrier's mass is the harmonic mean over directions.", "The distance to the next band is the least at one k-point, among the states within 0.1 eV of the edge.", "A density-of-states mass gives the effective density of states at 300 K, and can lie under the conductivity mass where a band isn't parabolic.", "Spin–orbit coupling on its heavy atoms can change the masses markedly.", "Values are capped at 50 mₑ. A heavier mass is only rough, and the interpolation's noise can make it far too light.", "The remaining notes are on the crystal's structure and ground state.", "The gap in r²SCAN is typically 20 to 30% too narrow, by our tests.", "With spin–orbit coupling a gap in r²SCAN is usually too narrow, so it needn't be nearer the real one than the gap without."], "values": {"electron_mass_mₑ": 1.9, "electron_masses_by_direction_mₑ": {"in the ab plane": 3.7, "along c": 0.93}, "electron_density_of_states_mass_mₑ": 1.6, "effective_density_of_conduction_states_at_300_K_per_cm3": 4.9e+19, "conduction_bottom_at": "Γ", "distance_to_the_next_conduction_band_eV": 0.03, "hole_mass_mₑ": 11, "hole_masses_by_direction_mₑ": {"in the ab plane": "over 50", "along c": 4.3}, "hole_density_of_states_mass_mₑ": 13, "effective_density_of_valence_states_at_300_K_per_cm3": 1.2e+21, "valence_top_at": "L", "distance_to_the_next_valence_band_eV": 0.0}, "structure": {"cell": {"a": 9.926, "c": 5.744}, "sites": [["Rb", "3f", 0.4094, 0, 0], ["Rb", "3g", 0.7378, 0, 0.5], ["Re", "1a", 0, 0, 0], ["Re", "2d", "1/3", "2/3", 0.5], ["H", "3f", 0.8313, 0, 0], ["H", "6i", 0.1216, 0, 0.2071], ["H", "6k", 0.1498, 0.519, 0.5], ["H", "12l", 0.2291, 0.6924, 0.2873]], "relaxed_in": "r²SCAN", "starting_structure": "a guess, made by putting other elements into another crystal's structure, and relaxing or resizing it with learned potentials"}, "ground_state": {"method": "r²SCAN", "program": "dft", "energy_above_hull_meV_per_atom": 0, "magnetic_order": "none"}, "notes_on_the_results": {"notes": ["Holes, whose edge lies at L: 63 mₑ in the ab plane and 4.28 along c, with a harmonic mean of 11.3. Their density-of-states mass, with all bands and valleys, is 13.5 mₑ. At the edge's own wavevector, the next band lies 0.04 eV lower. Among the states within 0.1 eV of the edge, that vertical distance falls to zero."]}, "run_times": {"this_property": ["r²SCAN single point with band energies, 5 runs (36 atoms, 36 k-points): from 16 s (bands at 20 k-points) to 70 s (bands at 320 k-points) on 16 vCPUs (Intel Xeon), summing to 3.5 min.", "BoltzTraP2, band interpolation and Boltzmann transport (36 atoms, 12 bands, 175 irreducible k-points): 7 s on 4 vCPUs (AMD EPYC).", "Together these used 57 vCPU-minutes."]}}